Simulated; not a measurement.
{"material": "Pm-3n Nb₃Sn(100) on R-3c Al₂O₃(11-23)", "family": "metals on semiconductors and insulators", "design": {"substrate": "Al2O3", "film": "Nb3Sn", "fit": 1}, "method": "One abrupt interface between two stoichiometric slabs in vacuum, at 0 K, with the film strained to the substrate. Indices are on the axes of each space group's standard setting. Each crystal was relaxed beforehand in r²SCAN+rVV10 in VASP. The learned potential PET-MAD ranked its faces and endings, and with D3 chose the arrangement, and but for magnetic metals and some other magnets set the film's thinning and inner displacements and each slab's far face, which DFT holds as they are. r²SCAN+rVV10 in our DFT code (PAW, 480 eV, dipole correction) relaxed up to 6 Å on each side of the interface, and the same atoms of each slab alone, for up to three pairs of endings. The values are those of the pair with the highest work of separation less the cost of its two cuts, which is the potential's less what the bare slabs gain in DFT. Band edges are those of the unstrained bulk crystals in HSE06, plus any spin–orbit shift from r²SCAN in VASP, lined up by the atoms' potentials in each slab's middle, and followed to the interface along any field there.", "check_against_measurements": {"summary": "The barriers were compared with published measurements on 249 pairs, whatever face was measured and with a pair's two barriers related by its measured gap, and were 0.45 eV off for electrons and 0.53 for holes (root mean square), with the largest misses on wide gaps. Their differences between two substrates under one metal beat predicting none, though for electrons only narrowly without the gaps of over 5 eV, but those between two metals on one substrate didn't: they were 0.44 eV off against 0.38, though 70% of those measured at 0.2 eV or more had the right sign. The works were compared with those of 62 pairs, mostly from liquid drops on ceramics or glass and then raised by 28% (the median by which the solid metals' calculated surface energies exceed their liquids' measured surface tensions), and were 0.76 J/m² too high on average, most of all on nitrides, SiC and diamond, and their differences were worse than predicting none (1.04 against 0.54 J/m²). The dipole is unchecked. Where two metals' barriers were calculated to differ by 0.65 eV or more, the measured difference was typically a third of that, so a ranking of metals is the calculation's, and may not hold in real contacts. The 25 electron barriers that were calculated at 0.6 eV or less, with 1.5 eV or more for holes, were 0.5 eV too low on average. About a fifth of the library was added after this comparison: most of its magnets, ordered alloys and semimetals, every crystal of over 24 atoms, and those with Pr, Nd or a noble gas. Eleven electron barriers with those metals, seven of them Cr's, were then 0.77 eV off, or 0.43 without Cr on BN, which was 2.2 eV too low. Three more were stopped unfinished.", "properties": {"electron barrier": {"bar": "missed, with an error in a change of substrate of 0.63 eV, against a bar of 0.40 and 1.31 for predicting no change", "least_change_taken_as_resolved": "0.65 eV"}, "hole barrier": {"bar": "missed, with an error in a change of substrate of 0.80 eV, against a bar of 0.40 and 1.71 for predicting no change", "least_change_taken_as_resolved": "0.8 eV"}}, "failed": {"a barrier's change between two metals on one substrate": "an error of 0.44 eV, against a bar of 0.40 and 0.38 for predicting no change", "work of separation": "an error in a change of 1.04 J/m², against a bar of 0.45 and 0.54 for predicting no change"}}, "known_limit": "Against measurements of liquid metals on crystals with a gap, this method's works of separation did worse than predicting no change. They are those of ideal, clean faces, and can be many times the measured ones, above all on diamond, SiC and nitrides. Our DFT code often warns that a k-mesh, which is shifted off Γ, lacks the crystal's symmetry. For 107 bulk crystals with that warning, the HSE06 gaps were within 0.1 eV of VASP's. Its effect on the slabs is untested.", "warnings": ["Nothing tests how far the two crystals would react in time, or whether this interface could be grown. Other faces, endings or oxygen contents can give very different values."], "caution": "Some of these results are doubtful; see the notes after them.", "substrate": {"formula": "Al2O3", "space_group": "R-3c", "lattice_lengths_A": [4.749, 4.749, 12.952], "face": "(11-23)", "cells_in_the_ending": 1, "outer_planes_before_relaxing": "Al, AlO₃ at 0.8 Å, AlO₃ at 1.1 Å, Al₂ at 2.0 Å (the cut goes through a plane of Al₂, and leaves it partly filled, with Al)", "on_the_relaxed_bare_face": "each element's outermost atom lies at a depth of 0.0 Å for O and 0.0 Å for Al", "hse06_gap_eV": 8.2, "r2scan_rvv10_gap_without_spin_orbit_coupling_eV": 7.18, "spin_orbit_coupling_included": false, "bare_ionisation_energy_eV": 7.59, "bare_electron_affinity_eV": -0.6}, "film": {"formula": "Nb3Sn", "space_group": "Pm-3n", "lattice_lengths_A": [5.291, 5.291, 5.291], "face": "(100)", "cells_in_the_ending": 1, "outer_planes_before_relaxing": "Nb, Nb₂Sn at 1.3 Å, Nb at 2.6 Å", "on_the_relaxed_bare_face": "each element's outermost atom lies at a depth of 0.0 Å for Nb and 1.1 Å for Sn", "note": "The lattice lengths are the unstrained crystal's, and the bare levels the strained film's.", "bare_work_function_eV": 3.66}, "fit": "3 cells of Nb₃Sn(100) on 2 of Al₂O₃(11-23), with [010] along [01-1-1], in 81.1 Å² and 220 atoms; the film is strained by +1.0% and −4.5% in the plane and +1.5% along its normal", "values": {"electron_barrier_eV": 3.66, "hole_barrier_eV": 4.54, "work_of_separation_J_per_m2": 2.12, "shortest_distance_across_A": 2.09, "interface_dipole_eV": 0.61}, "standard_errors": {}, "definitions": {"electron_barrier_eV": "The substrate's conduction edge less the Fermi level.", "hole_barrier_eV": "The Fermi level less the substrate's valence edge.", "work_of_separation_J_per_m2": "The energy to part the interface into two relaxed slabs, with the film still strained.", "shortest_distance_across_A": "The shortest distance between an atom of the substrate and one of the film.", "interface_dipole_eV": "How far joining raises the film's levels against the substrate's, from where a common vacuum level puts them."}, "search": ["the learned potential PET-MAD, with D3's dispersion, relaxed 32 placings of 2 pairs of endings, and has a work of separation of 2.06 J/m² for this one", "Al₂O₃ ends, before relaxing and in one cell of its face, in Al, AlO₃ at 0.8 Å, AlO₃ at 1.1 Å, Al₂ at 2.0 Å (the cut goes through a plane of Al₂, and leaves it partly filled, with Al)", "Nb₃Sn ends, before relaxing and in one cell of its face, in Nb, Nb₂Sn at 1.3 Å, Nb at 2.6 Å"], "other_endings": ["in the same DFT with Nb₃Sn ending in Nb₂Sn, Nb at 1.3 Å, Nb₂Sn at 2.6 Å, which ranks 0.28 J/m² behind: electron barrier 3.74 eV, hole barrier 4.45 eV, dipole +1.01 eV and work of separation 1.77 J/m², with a bare work function of 4.15 eV for Nb₃Sn and Nb–O nearest across (its joined cell's furthest atom, of Nb, moved 0.44 Å)"], "bonding": "shortest distance across 2.09 Å (Nb–O, the film's atom first); contacts within 1.17 times their covalent radii and 0.7 Å of both atoms' shortest: Nb–O 8.6 per nm² at 2.09–2.56 Å, Nb–Al 6.2 per nm² at 2.66–3.25 Å, Sn–Al 1.2 per nm² at 2.73 Å", "structure": {"cell_A": [[5.115, 0.0, 0.0], [-0.705, 15.849, 0.0], [0.0, 0.0, 43.2]], "symbols": "Al O Al O O Al O O O Al Al O O O Al Al O O O Al Al O O O Al Al O O O Al Al O O O Al Al O O O Al Al O O O Al Al O O O Al Al O Al O O Al O O O Al Al O O O Al Al O O O Al Al O O O Al Al O O O Al Al O Al O O Al O O O Al Al O O O Al Al O O O Al Al O O O Al Al O O O Al Al O O O Al Al O O O Al Al O O O Al Al O O O Al Al O Al O O Al O O O Al Al O O O Al Al O O O Al Al O O O Al Al O O O Al Nb Nb Sn Nb Nb Nb Sn Nb Nb Nb Sn Nb Nb Nb Sn Nb Nb Nb Sn Nb Nb Nb Sn Nb Nb Nb Sn Nb Nb Nb Sn Nb Nb Nb Sn Nb Nb Nb Sn Nb Nb Nb Sn Nb Nb Nb Sn Nb Nb Nb Sn Nb Nb Nb Sn Nb Nb Nb Sn Nb", "substrate_atoms": 160, "positions_from_the_learned_potential_A": [[4.42, 0.34, 7.09], [2.74, 0.62, 7.1], [2.48, 4.96, 7.44], [3.43, 3.36, 7.26], [4.1, 5.74, 7.28], [2.05, 2.3, 7.58], [1.08, 3.88, 7.37], [0.41, 1.46, 7.6], [1.6, 6.6, 7.52], [4.78, 6.99, 8.3], [4.71, 4.22, 8.28], [2.78, 4.92, 9.27], [3.49, 7.65, 9.41], [2.01, 2.16, 9.43], [0.25, 1.39, 9.46], [2.02, 6.52, 9.65], [3.9, 0.23, 9.53], [0.28, 5.72, 9.57], [4.57, 3.01, 9.74], [2.79, 3.53, 10.41], [2.47, 0.74, 10.64], [0.64, 1.24, 11.31], [1.32, 4.02, 11.46], [2.0, 6.44, 11.46], [0.21, 5.63, 11.47], [-0.12, 2.88, 11.7], [3.88, 4.5, 11.7], [3.21, 2.07, 11.7], [4.56, 7.27, 11.87], [2.77, 7.77, 12.51], [2.44, 5.01, 12.74], [0.65, 5.51, 13.38], [4.23, 0.36, 13.55], [4.91, 2.79, 13.55], [3.12, 1.98, 13.55], [-0.12, 7.15, 13.78], [1.68, 0.84, 13.78], [3.21, 6.34, 13.78], [2.35, 3.61, 13.95], [0.56, 4.11, 14.59], [0.23, 1.36, 14.82], [3.56, 1.86, 15.46], [4.23, 4.63, 15.63], [-0.21, 7.06, 15.63], [3.12, 6.25, 15.63], [2.79, 3.49, 15.86], [1.68, 5.11, 15.86], [1.0, 2.68, 15.86], [2.35, 7.88, 16.03], [3.47, 0.46, 16.67], [0.23, 5.63, 16.9], [3.56, 6.12, 17.54], [0.91, 2.59, 17.71], [2.03, 0.97, 17.71], [2.7, 3.4, 17.71], [2.8, 7.77, 17.95], [4.58, 1.45, 17.94], [1.01, 6.96, 17.95], [0.15, 4.22, 18.09], [3.47, 4.71, 18.72], [3.12, 1.95, 18.98], [1.33, 2.47, 19.62], [2.04, 5.24, 19.77], [2.73, 7.69, 19.82], [0.92, 6.89, 19.79], [0.57, 4.12, 19.96], [4.6, 5.73, 19.97], [3.9, 3.27, 19.99], [3.01, 0.54, 20.17], [1.14, 1.21, 20.95], [3.18, 6.24, 20.98], [1.43, 6.69, 21.73], [4.8, 1.49, 22.01], [0.42, 3.98, 21.76], [3.87, 3.16, 21.82], [3.25, 0.48, 22.02], [2.42, 2.1, 22.1], [4.03, 7.42, 22.1], [3.12, 4.83, 22.26], [1.39, 5.08, 22.67], [1.51, 8.26, 7.09], [-0.17, 8.54, 7.1], [-0.43, 12.88, 7.44], [0.52, 11.28, 7.26], [1.19, 13.66, 7.28], [4.25, 10.22, 7.58], [3.28, 11.81, 7.37], [2.61, 9.39, 7.6], [3.8, 14.53, 7.52], [1.87, 14.92, 8.3], [1.8, 12.15, 8.28], [-0.13, 12.84, 9.27], [0.58, 15.57, 9.41], [4.21, 10.09, 9.43], [2.46, 9.31, 9.46], [4.23, 14.44, 9.65], [0.99, 8.16, 9.53], [2.49, 13.64, 9.57], [1.66, 10.93, 9.74], [-0.12, 11.45, 10.41], [4.67, 8.66, 10.64], [2.84, 9.16, 11.31], [3.53, 11.94, 11.46], [4.2, 14.37, 11.46], [2.41, 13.56, 11.47], [2.09, 10.8, 11.7], [0.97, 12.42, 11.7], [0.3, 9.99, 11.7], [1.65, 15.19, 11.87], [-0.14, 15.69, 12.51], [-0.47, 12.94, 12.74], [2.85, 13.44, 13.38], [1.32, 8.29, 13.55], [2.0, 10.71, 13.55], [0.21, 9.9, 13.55], [2.09, 15.07, 13.78], [3.88, 8.77, 13.78], [0.3, 14.26, 13.78], [4.56, 11.54, 13.95], [2.77, 12.04, 14.59], [2.44, 9.28, 14.82], [0.65, 9.78, 15.46], [1.32, 12.55, 15.63], [2.0, 14.98, 15.63], [0.21, 14.17, 15.63], [-0.12, 11.42, 15.86], [3.88, 13.03, 15.86], [3.21, 10.61, 15.86], [-0.56, 15.81, 16.03], [0.56, 8.38, 16.67], [2.44, 13.55, 16.9], [0.65, 14.05, 17.54], [3.12, 10.52, 17.71], [4.23, 8.9, 17.71], [-0.21, 11.33, 17.71], [-0.12, 15.7, 17.95], [1.68, 9.38, 17.96], [3.21, 14.87, 17.94], [2.37, 12.16, 18.13], [0.57, 12.65, 18.75], [0.24, 9.88, 19.01], [3.59, 10.39, 19.67], [4.24, 13.2, 19.82], [-0.24, 15.63, 19.82], [3.13, 14.81, 19.76], [2.82, 12.03, 20.02], [1.7, 13.67, 20.03], [1.03, 11.22, 20.03], [0.18, 8.5, 20.23], [3.53, 9.01, 20.94], [0.28, 14.2, 21.07], [3.52, 14.71, 21.85], [2.12, 9.47, 22.06], [2.7, 11.94, 21.87], [1.05, 11.14, 21.88], [0.68, 8.31, 22.3], [-0.33, 9.93, 22.18], [0.89, 15.56, 22.13], [0.19, 12.77, 22.27], [3.6, 13.14, 22.82], [0.52, 2.85, 35.82], [3.23, 2.85, 35.82], [1.99, 0.21, 36.11], [4.55, 0.21, 34.75], [1.9, 1.52, 33.38], [1.38, 14.76, 33.37], [4.44, 2.85, 33.24], [4.55, 0.21, 32.03], [0.59, 2.83, 30.66], [3.16, 2.88, 30.66], [2.0, 0.22, 30.66], [4.56, 0.21, 29.3], [1.97, 1.51, 27.92], [1.43, 14.77, 27.95], [4.48, 2.83, 28.02], [4.79, 0.2, 26.57], [0.62, 2.73, 25.33], [3.25, 2.94, 25.4], [2.38, 0.17, 25.21], [0.06, 0.07, 23.8], [0.05, 13.42, 35.82], [2.76, 13.41, 35.82], [1.52, 10.78, 36.11], [4.08, 10.78, 34.75], [1.43, 12.08, 33.38], [1.62, 9.48, 33.37], [3.97, 13.42, 33.24], [4.08, 10.78, 32.03], [0.12, 13.4, 30.66], [2.69, 13.45, 30.66], [1.53, 10.78, 30.66], [4.07, 10.8, 29.32], [1.44, 12.09, 27.99], [1.55, 9.5, 28.0], [4.01, 13.44, 28.02], [3.93, 10.81, 26.62], [0.11, 13.41, 25.2], [2.78, 13.33, 25.44], [1.28, 10.8, 25.29], [3.63, 10.41, 23.85], [0.28, 8.13, 35.82], [2.99, 8.13, 35.82], [1.75, 5.49, 36.11], [4.31, 5.49, 34.75], [1.67, 6.8, 33.38], [1.85, 4.19, 33.37], [4.2, 8.14, 33.24], [4.32, 5.49, 32.03], [0.36, 8.11, 30.66], [2.93, 8.16, 30.66], [1.76, 5.5, 30.66], [4.32, 5.48, 29.31], [1.62, 6.79, 28.0], [1.86, 4.19, 27.95], [4.14, 8.14, 28.06], [4.24, 5.47, 26.62], [0.22, 8.15, 25.46], [2.85, 8.23, 25.41], [1.64, 5.53, 25.32], [4.16, 6.32, 23.89]], "relaxed_positions_A": [[4.42, 0.34, 7.09], [2.74, 0.62, 7.1], [2.48, 4.96, 7.44], [3.43, 3.36, 7.26], [4.1, 5.74, 7.28], [2.05, 2.3, 7.58], [1.08, 3.88, 7.37], [0.41, 1.46, 7.6], [1.6, 6.6, 7.52], [4.78, 6.99, 8.3], [4.71, 4.22, 8.28], [2.78, 4.92, 9.27], [3.49, 7.65, 9.41], [2.01, 2.16, 9.43], [0.25, 1.39, 9.46], [2.02, 6.52, 9.65], [3.9, 0.23, 9.53], [0.28, 5.72, 9.57], [4.57, 3.01, 9.74], [2.79, 3.53, 10.41], [2.47, 0.74, 10.64], [0.64, 1.24, 11.31], [1.32, 4.02, 11.46], [2.0, 6.44, 11.46], [0.21, 5.63, 11.47], [-0.12, 2.88, 11.7], [3.88, 4.5, 11.7], [3.21, 2.07, 11.7], [4.56, 7.27, 11.87], [2.77, 7.77, 12.51], [2.44, 5.01, 12.74], [0.65, 5.51, 13.38], [4.23, 0.36, 13.55], [4.91, 2.79, 13.55], [3.12, 1.98, 13.55], [-0.12, 7.15, 13.78], [1.68, 0.84, 13.78], [3.21, 6.34, 13.78], [2.35, 3.61, 13.95], [0.56, 4.11, 14.59], [0.23, 1.36, 14.82], [3.56, 1.86, 15.46], [4.23, 4.63, 15.63], [-0.21, 7.06, 15.63], [3.12, 6.25, 15.63], [2.79, 3.49, 15.86], [1.68, 5.11, 15.86], [1.0, 2.68, 15.86], [2.35, 7.88, 16.03], [3.47, 0.46, 16.67], [0.23, 5.63, 16.9], [3.56, 6.12, 17.54], [0.91, 2.59, 17.71], [2.03, 0.97, 17.71], [2.7, 3.4, 17.71], [2.8, 7.77, 17.96], [4.58, 1.45, 17.94], [1.01, 6.96, 17.95], [0.15, 4.23, 18.09], [3.47, 4.71, 18.72], [3.12, 1.94, 18.99], [1.33, 2.47, 19.61], [2.04, 5.24, 19.77], [2.73, 7.69, 19.82], [0.92, 6.89, 19.8], [0.57, 4.11, 19.96], [4.6, 5.73, 19.97], [3.9, 3.27, 19.99], [3.02, 0.54, 20.17], [1.16, 1.21, 20.94], [3.17, 6.24, 20.98], [1.41, 6.68, 21.72], [4.81, 1.48, 22.01], [0.42, 3.97, 21.76], [3.87, 3.16, 21.83], [3.26, 0.47, 22.02], [2.42, 2.1, 22.09], [4.01, 7.43, 22.12], [3.13, 4.84, 22.27], [1.38, 5.08, 22.67], [1.51, 8.26, 7.09], [-0.17, 8.54, 7.1], [-0.43, 12.88, 7.44], [0.52, 11.28, 7.26], [1.19, 13.66, 7.28], [4.25, 10.22, 7.58], [3.28, 11.81, 7.37], [2.61, 9.39, 7.6], [3.8, 14.53, 7.52], [1.87, 14.92, 8.3], [1.8, 12.15, 8.28], [-0.13, 12.84, 9.27], [0.58, 15.57, 9.41], [4.21, 10.09, 9.43], [2.46, 9.31, 9.46], [4.23, 14.44, 9.65], [0.99, 8.16, 9.53], [2.49, 13.64, 9.57], [1.66, 10.93, 9.74], [-0.12, 11.45, 10.41], [4.67, 8.66, 10.64], [2.84, 9.16, 11.31], [3.53, 11.94, 11.46], [4.2, 14.37, 11.46], [2.41, 13.56, 11.47], [2.09, 10.8, 11.7], [0.97, 12.42, 11.7], [0.3, 9.99, 11.7], [1.65, 15.19, 11.87], [-0.14, 15.69, 12.51], [-0.47, 12.94, 12.74], [2.85, 13.44, 13.38], [1.32, 8.29, 13.55], [2.0, 10.71, 13.55], [0.21, 9.9, 13.55], [2.09, 15.07, 13.78], [3.88, 8.77, 13.78], [0.3, 14.26, 13.78], [4.56, 11.54, 13.95], [2.77, 12.04, 14.59], [2.44, 9.28, 14.82], [0.65, 9.78, 15.46], [1.32, 12.55, 15.63], [2.0, 14.98, 15.63], [0.21, 14.17, 15.63], [-0.12, 11.42, 15.86], [3.88, 13.03, 15.86], [3.21, 10.61, 15.86], [-0.56, 15.81, 16.03], [0.56, 8.38, 16.67], [2.44, 13.55, 16.9], [0.65, 14.05, 17.54], [3.12, 10.52, 17.71], [4.23, 8.9, 17.71], [-0.21, 11.33, 17.71], [-0.12, 15.69, 17.96], [1.68, 9.38, 17.95], [3.21, 14.87, 17.93], [2.37, 12.16, 18.12], [0.57, 12.65, 18.76], [0.24, 9.88, 19.01], [3.59, 10.39, 19.67], [4.24, 13.2, 19.81], [-0.24, 15.62, 19.82], [3.13, 14.8, 19.77], [2.82, 12.03, 20.03], [1.7, 13.67, 20.03], [1.03, 11.21, 20.03], [0.18, 8.5, 20.24], [3.54, 9.02, 20.95], [0.28, 14.19, 21.08], [3.54, 14.7, 21.85], [2.13, 9.47, 22.06], [2.72, 11.95, 21.86], [1.06, 11.15, 21.87], [0.69, 8.32, 22.29], [-0.32, 9.94, 22.2], [0.89, 15.56, 22.14], [0.19, 12.76, 22.26], [3.61, 13.14, 22.85], [0.56, 2.79, 35.89], [3.27, 2.79, 35.88], [2.03, 0.15, 36.17], [4.59, 0.15, 34.81], [1.95, 1.46, 33.44], [1.43, 14.7, 33.44], [4.48, 2.79, 33.31], [4.6, 0.15, 32.1], [0.64, 2.77, 30.73], [3.21, 2.82, 30.73], [2.04, 0.16, 30.73], [4.61, 0.15, 29.36], [2.01, 1.43, 27.98], [1.47, 14.72, 28.02], [4.53, 2.78, 28.08], [4.84, 0.13, 26.66], [0.65, 2.68, 25.38], [3.3, 2.84, 25.47], [2.4, 0.11, 25.27], [0.1, 0.14, 23.79], [0.09, 13.36, 35.89], [2.8, 13.35, 35.88], [1.56, 10.72, 36.17], [4.12, 10.72, 34.81], [1.48, 12.02, 33.44], [1.66, 9.42, 33.44], [4.01, 13.36, 33.31], [4.13, 10.72, 32.1], [0.17, 13.34, 30.73], [2.74, 13.39, 30.73], [1.57, 10.72, 30.73], [4.11, 10.74, 29.36], [1.48, 12.01, 28.04], [1.61, 9.43, 28.03], [4.04, 13.37, 28.08], [3.95, 10.74, 26.67], [0.12, 13.43, 25.32], [2.78, 13.26, 25.52], [1.31, 10.75, 25.32], [3.66, 10.41, 23.89], [0.33, 8.07, 35.89], [3.04, 8.07, 35.88], [1.8, 5.43, 36.17], [4.36, 5.43, 34.81], [1.71, 6.74, 33.44], [1.9, 4.14, 33.44], [4.25, 8.08, 33.31], [4.36, 5.44, 32.1], [0.4, 8.06, 30.73], [2.97, 8.11, 30.73], [1.81, 5.44, 30.73], [4.36, 5.43, 29.35], [1.67, 6.72, 28.04], [1.92, 4.16, 28.01], [4.19, 8.08, 28.1], [4.31, 5.39, 26.66], [0.29, 8.06, 25.51], [2.91, 8.17, 25.47], [1.74, 5.46, 25.35], [4.28, 6.26, 23.86]], "largest_force_eV_per_A": 0.043}, "notes_on_the_results": {"warnings": ["Al₂O₃'s bare levels, and so the dipole, are those of its partly filled plane, and may be far from a real surface's. So may the line-up, where the crystals hardly bond."]}, "run_times": ["structure search with the learned potential PET-MAD and D3 (220 atoms): 1,369 s on 16 vCPUs (AMD EPYC).", "r²SCAN+rVV10 potentials and edges of a bulk crystal in our DFT code (10 atoms): 8 s on 16 vCPUs (AMD EPYC).", "HSE06 band edges of a bulk crystal in our DFT code (10 atoms): 20 s on 16 vCPUs (Intel Xeon).", "r²SCAN+rVV10 relaxation of a slab in our DFT code, 5 runs (60 to 220 atoms): 147 to 1,036 s each on 16 vCPUs (AMD EPYC).", "r²SCAN+rVV10 single point of a slab in our DFT code, 5 runs (60 to 220 atoms): 61 to 410 s each on 16 vCPUs (AMD EPYC, Intel Xeon)."]}